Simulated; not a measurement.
{"series": "The size of a vacancy of Zr in crystals with a gap, at the charge -4", "what_changes": "the host", "about": "These values are gathered from the members' own records, and the series may have further members that aren't given here. A pair of members is compared in the methods that have both. The methods disagree on it if two put it in opposite orders, each by more than any stated margin, and it's otherwise too close to tell if one is within that margin. Signs are counted likewise. A percentage is null where the mean size is within the margin. Agreement between methods doesn't show that they're right.", "quantities": [{"quantity": "the relaxation volume with the Fermi level tied to the valence band's edge, in Å³", "methods_and_checks": ["Plane-wave PAW DFT, from supercells' stresses, with each method on its own lattice. Against measurements, and as a share of their mean size, HSE06 missed the volumes of 12 dopants in Si, Ge, GaAs and diamond by 20% on average, the pressure shifts of 16 levels in Si, Ge, GaAs and InP by 19%, and the traceless dipoles of 6 defects in Si and diamond by 26%, with every clear sign right. Most of those levels' shifts are largely the band's own. No other host was checked, and so no oxide or nitride."], "members": [{"member": "monoclinic ZrO2", "HSE06": 7.7, "DD-r²SCAN": 10.1, "r²SCAN": 9.8}, {"member": "polar Hf0.5Zr0.5O2 with its cations ordered", "note": "This volume probably depends on the supercell.", "HSE06": 10.3, "DD-r²SCAN": 10.1, "r²SCAN": 9.8}, {"member": "zircon-type ZrSiO4", "note": "The search had doubts of its own about this state, such as a rearranged host or a poor fit to a point charge. This volume probably depends on the supercell.", "HSE06": 14.3, "DD-r²SCAN": 12.9, "r²SCAN": 13.1}], "agreement": {"margin": 0.7, "all methods": {"on_each_member's_sign": {"agree": 3, "disagree": 0}, "on_each_pair's_order": {"agree": 2, "disagree": 0, "too_close_to_tell": 1}}, "DD-r²SCAN against HSE06": {"on_each_member's_sign": {"agree": 3, "disagree": 0}, "on_each_pair's_order": {"agree": 2, "disagree": 0, "too_close_to_tell": 1}, "mean_difference": 0.267, "mean_absolute_difference_as_percent_of_the_mean_size": 12.4, "mean_absolute_difference_in_changes_between_members_as_percent_of_their_mean_size": 57.6}, "r²SCAN against HSE06": {"on_each_member's_sign": {"agree": 3, "disagree": 0}, "on_each_pair's_order": {"agree": 2, "disagree": 0, "too_close_to_tell": 1}, "mean_difference": 0.133, "mean_absolute_difference_as_percent_of_the_mean_size": 11.8, "mean_absolute_difference_in_changes_between_members_as_percent_of_their_mean_size": 50.0}}}]}